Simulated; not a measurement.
{"formula": "Ti5Sn3Se", "space_group": "P6_3/mcm", "property": "plasma frequency and Fermi velocity", "method": {"name": "r²SCAN", "program": "The DFT code and BoltzTraP2 26.3.1", "known_error": "In our tests on 28 metals, its plasma frequencies missed the measured ones by 13% in the median and were mostly too high, most of all in the magnets Fe and FeSn, at 1.7 and 2.6 times the measured."}, "notes": ["BoltzTraP2 interpolated the bands from 952 irreducible k-points. The sums over the Fermi surface are at 300 K, without spin–orbit coupling. The plasma frequency is Drude's, unscreened. All electrons are taken to have one mean free path λ, which isn't calculated. Correlations that make electrons heavier are left out."], "structure": {"cell": {"a": 8.168, "c": 5.727}, "sites": [["Ti", "4d", "1/3", "2/3", 0], ["Ti", "6g", 0.2602, 0, 0.25], ["Sn", "6g", 0.6011, 0, 0.25], ["Se", "2b", 0, 0, 0]], "relaxed_in": "r²SCAN", "starting_structure": "a guess, made by putting other elements into another crystal's structure, and relaxing or resizing it with learned potentials"}, "values": {"plasma_frequency_eV": 2.16, "rms_fermi_velocity_1e5_m_per_s": 2.38, "resistivity_times_mean_free_path_1e-16_ohm_m2": 27.2, "lowest_plasma_frequency_eV": 1.91, "highest_plasma_frequency_eV": 2.6, "resistivity_times_mean_free_path_along_best_axis_1e-16_ohm_m2": 19.4, "resistivity_times_mean_free_path_along_worst_axis_1e-16_ohm_m2": 34.0}, "ground_state": {"method": "r²SCAN", "program": "dft", "energy_above_hull_meV_per_atom": 3, "magnetic_order": "none"}, "notes_on_the_results": {"notes": ["The plasma frequency is 1.91 eV in the ab plane and 2.60 along c, with a root mean square of 2.16. On their own k-mesh, these sums have 0.58 states per eV and atom at the Fermi level.", "The resistivity times λ is 34.0 × 10⁻¹⁶ Ω m² in the ab plane and 19.4 along c, with a harmonic mean of 27.2."]}, "run_times": {"this_property": ["r²SCAN single point with band energies, 9 runs (18 atoms, 175 k-points): from 8 s (bands at 35 k-points) to 98 s (bands at 320 k-points) on 16 vCPUs, summing to 5.5 min.", "BoltzTraP2, band interpolation and Boltzmann transport, 5 runs (18 atoms): from 3 s (11 bands, 35 irreducible k-points) to 11 s (11 bands, 952 irreducible k-points) on 4 vCPUs (Intel Xeon), summing to 24 s.", "Together these used 90 vCPU-minutes."]}}